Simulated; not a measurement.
{"formula": "Ti2V2Pd", "space_group": "I4/mmm", "property": "magnetic ground state among collinear orders", "method": {"name": "r²SCAN", "program": "dft", "known_error": "On metals of V to Ni other than oxides and halides in our tests, it told rightly whether a magnet has a net moment or is an antiferromagnet in 82 of 96, made strong magnets' net moments 14% too large on average, and gave moments to 13 of 22 that have no magnetic order. Its competing phases and elements may have used one too. Put on one zero, their energies agreed within 0.13 meV per atom in nine of ten, but about one magnetic run in fifty ended in another state."}, "structure": {"cell": {"a": 3.076, "c": 15.589}, "sites": [["Ti", "4e", 0, 0, 0.3936], ["V", "4e", 0, 0, 0.2065], ["Pd", "2a", 0, 0, 0]], "relaxed_in": "r²SCAN", "starting_structure": "a guess, made by putting other elements into another crystal's structure, and relaxing or resizing it with learned potentials"}, "values": {"magnetic_order": "none", "kind_of_order_is_decided_in_this_method": true, "net_moment_μB_per_formula_unit": 0.0}, "ground_state": {"method": "r²SCAN", "program": "dft", "energy_above_hull_meV_per_atom": 0}, "notes_on_the_results": {"notes": ["No lower state came from starting with parallel or opposed spins."]}}